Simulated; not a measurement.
{"material": "amorphous Si₅₀Al₂₆Y₂₄ oxynitride with 31% N", "family": "silicate, aluminate and oxynitride glasses", "design": {"Al": 26, "Mg": 0, "Sr": 0, "La": 0, "Y": 24, "Sc": 0, "Ta": 0, "Ti": 0, "nitrogen": 31}, "nominal_atomic_percent": {"Si": 19.88, "Al": 10.34, "Y": 9.54, "O": 41.57, "N": 18.68}, "method": "One small cell of this glass, which a learned potential quenched from the melt. r²SCAN in the DFT code relaxed the atoms without spin, in a cell whose volume the potential had set, and HSE06 was run on the result. A gap lies between a cell's highest filled and lowest empty levels at Γ, so tail and defect states count. The formation energy is from the elements' crystals and O₂ and N₂ molecules, with no correction. The quench is many orders of magnitude faster than any real melt's, and the glass has no hydrogen or pores, so a deposited film may be denser or lighter. This composition may crystallise, unmix or lose nitrogen when it is really melted.", "check_against_measurements": "None of these values has been checked against measurements.", "atoms_in_the_cell": {"Al": 9, "N": 15, "O": 33, "Si": 15, "Y": 8}, "shows_crystalline_order": false, "formation_energy_ev_per_atom": -2.576, "r2scan_gap_ev": 3.25, "hse06_gap_ev": 4.123, "relaxation": {"converged": true, "steps": 8, "energy_change_ev": -0.139, "largest_force_left_ev_per_angstrom": 0.061}, "structure_from_the_learned_potential": {"cubic_cell_side_angstrom": 10.0, "positions_angstrom": {"Al": [[6.116, 0.609, 4.08], [5.65, 8.301, 5.093], [3.83, 2.95, 7.003], [8.471, 2.053, 3.329], [1.656, 4.296, 4.168], [2.699, 8.245, 6.987], [5.276, 5.486, 0.785], [3.185, 6.2, 2.935], [6.699, 3.108, 5.887]], "N": [[4.236, 4.566, 9.647], [6.168, 6.57, 5.004], [7.92, 4.448, 5.813], [1.048, 2.976, 1.07], [8.386, 2.18, 1.474], [0.674, 4.777, 5.657], [1.638, 5.522, 9.672], [8.943, 7.006, 5.315], [3.515, 6.941, 8.13], [9.492, 5.632, 0.797], [7.689, 7.723, 1.511], [3.607, 2.069, 8.563], [2.441, 2.654, 3.575], [1.977, 9.885, 4.559], [0.078, 0.702, 9.644]], "O": [[4.993, 3.603, 5.794], [6.555, 9.778, 5.673], [0.191, 8.028, 9.504], [9.658, 2.28, 6.435], [2.145, 0.438, 1.919], [9.149, 9.422, 7.399], [2.593, 2.037, 6.133], [6.811, 2.434, 7.476], [9.365, 3.21, 9.061], [3.728, 2.509, 1.334], [5.96, 1.278, 2.283], [7.093, 0.256, 0.168], [6.08, 6.11, 8.044], [4.974, 7.138, 0.293], [0.555, 8.487, 2.886], [6.98, 5.161, 0.722], [5.622, 9.009, 3.487], [4.588, 5.293, 2.358], [2.933, 4.473, 7.357], [9.653, 3.148, 3.966], [1.258, 7.432, 6.361], [3.089, 7.925, 2.659], [7.952, 5.46, 3.189], [3.131, 5.329, 4.464], [4.449, 1.277, 4.44], [5.651, 8.795, 8.433], [1.753, 9.573, 7.828], [8.561, 0.314, 3.565], [9.534, 5.999, 7.905], [5.979, 2.703, 0.087], [6.91, 2.302, 4.307], [4.055, 8.159, 5.867], [1.677, 5.194, 2.498]], "Si": [[0.174, 6.378, 9.381], [9.439, 3.617, 5.553], [6.857, 1.652, 0.974], [5.129, 7.304, 8.639], [7.706, 5.963, 4.792], [2.249, 2.091, 1.964], [0.116, 6.267, 6.267], [9.646, 2.223, 0.317], [3.055, 5.38, 8.74], [0.289, 9.406, 8.569], [2.816, 1.328, 4.683], [0.961, 4.741, 1.079], [4.315, 2.877, 9.798], [8.028, 6.097, 1.663], [2.041, 9.147, 3.032]], "Y": [[5.792, 8.806, 1.408], [1.261, 2.052, 7.94], [7.552, 4.389, 8.52], [9.746, 9.083, 5.071], [4.792, 3.272, 3.369], [4.451, 5.87, 6.116], [9.138, 9.314, 1.496], [7.095, 0.257, 7.758]]}}, "structure_relaxed_by_dft": {"cubic_cell_side_angstrom": 10.0, "positions_angstrom": {"Al": [[6.074, 0.62, 4.049], [5.645, 8.292, 5.061], [3.866, 2.932, 7.038], [8.497, 2.08, 3.325], [1.57, 4.244, 4.135], [2.701, 8.254, 6.997], [5.282, 5.49, 0.784], [3.156, 6.178, 2.932], [6.718, 3.105, 5.876]], "N": [[4.228, 4.561, 9.671], [6.154, 6.555, 4.976], [7.93, 4.459, 5.809], [1.049, 2.965, 1.064], [8.395, 2.173, 1.468], [0.681, 4.783, 5.673], [1.629, 5.493, 9.644], [8.941, 7.013, 5.33], [3.518, 6.933, 8.132], [9.502, 5.655, 0.798], [7.705, 7.745, 1.516], [3.625, 2.042, 8.586], [2.401, 2.615, 3.576], [1.986, 9.868, 4.588], [0.095, 0.715, 9.637]], "O": [[5.015, 3.607, 5.818], [6.555, 9.782, 5.643], [0.241, 8.033, 9.507], [9.66, 2.274, 6.4], [2.099, 0.412, 1.934], [9.124, 9.408, 7.427], [2.623, 2.054, 6.132], [6.828, 2.465, 7.48], [9.37, 3.208, 9.047], [3.726, 2.488, 1.36], [5.993, 1.208, 2.255], [7.108, 0.286, 0.121], [6.061, 6.091, 8.032], [5.006, 7.138, 0.294], [0.54, 8.458, 2.932], [6.991, 5.181, 0.719], [5.598, 9.011, 3.465], [4.585, 5.331, 2.349], [2.965, 4.456, 7.373], [9.685, 3.204, 3.957], [1.285, 7.407, 6.381], [3.056, 7.903, 2.7], [7.989, 5.495, 3.187], [3.144, 5.187, 4.411], [4.437, 1.3, 4.436], [5.626, 8.786, 8.424], [1.732, 9.592, 7.803], [8.641, 0.35, 3.559], [9.521, 6.013, 7.916], [5.975, 2.709, 0.11], [6.924, 2.301, 4.295], [4.066, 8.145, 5.876], [1.65, 5.182, 2.481]], "Si": [[0.185, 6.388, 9.383], [9.446, 3.637, 5.561], [6.862, 1.649, 0.966], [5.13, 7.293, 8.646], [7.707, 5.972, 4.792], [2.241, 2.059, 1.957], [0.121, 6.279, 6.27], [9.647, 2.226, 0.306], [3.063, 5.372, 8.743], [0.285, 9.411, 8.57], [2.812, 1.309, 4.701], [0.954, 4.729, 1.051], [4.315, 2.877, 9.822], [8.037, 6.111, 1.66], [2.014, 9.122, 3.067]], "Y": [[5.815, 8.836, 1.358], [1.267, 2.059, 7.918], [7.588, 4.438, 8.482], [9.713, 9.107, 5.1], [4.655, 3.389, 3.473], [4.428, 5.878, 6.12], [9.168, 9.34, 1.535], [7.053, 0.251, 7.75]]}}, "run_times": ["a learned potential's quench at 7 K/ps in LAMMPS, 4 melts to a run, 4 runs (400 atoms): 2,864 to 2,956 s each on 4 vCPUs (Intel Xeon).", "a learned potential's quench of 6 small cells in LAMMPS (78 atoms): 371 s on 4 vCPUs (AMD EPYC).", "r²SCAN relaxation, 6 runs (78 to 80 atoms): 16 to 62 s each on 16 vCPUs (AMD EPYC, Intel Xeon).", "r²SCAN single point, 6 runs (78 to 80 atoms): 8 to 15 s each on 16 vCPUs (AMD EPYC, Intel Xeon).", "HSE06 single point, 6 runs (78 to 80 atoms): 12 to 30 s each on 16 vCPUs (AMD EPYC, Intel Xeon)."]}